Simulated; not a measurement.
{"material": "Im-3m Ra(100) on I4/mcm Ba₃SiO₅(001)", "family": "metals on semiconductors and insulators", "design": {"substrate": "Ba3SiO5", "film": "Ra", "fit": 1}, "method": "One abrupt interface between two stoichiometric slabs in vacuum, at 0 K, with the film strained to the substrate. Indices are on the axes of each space group's standard setting. Each crystal was relaxed beforehand in r²SCAN+rVV10 in VASP. The learned potential PET-MAD ranked its faces and endings, and with D3 chose the arrangement, and but for magnetic metals and some other magnets set the film's thinning and inner displacements and each slab's far face, which DFT holds as they are. r²SCAN+rVV10 in our DFT code (PAW, 480 eV, dipole correction) relaxed up to 6 Å on each side of the interface, and the same atoms of each slab alone, for up to three pairs of endings. The values are those of the pair with the highest work of separation less the cost of its two cuts, which is the potential's less what the bare slabs gain in DFT. Band edges are those of the unstrained bulk crystals in HSE06, plus any spin–orbit shift from r²SCAN in VASP, lined up by the atoms' potentials in each slab's middle, and followed to the interface along any field there.", "check_against_measurements": {"summary": "The barriers were compared with published measurements on 249 pairs, whatever face was measured and with a pair's two barriers related by its measured gap, and were 0.45 eV off for electrons and 0.53 for holes (root mean square), with the largest misses on wide gaps. Their differences between two substrates under one metal beat predicting none, though for electrons only narrowly without the gaps of over 5 eV, but those between two metals on one substrate didn't: they were 0.44 eV off against 0.38, though 70% of those measured at 0.2 eV or more had the right sign. The works were compared with those of 62 pairs, mostly from liquid drops on ceramics or glass and then raised by 28% (the median by which the solid metals' calculated surface energies exceed their liquids' measured surface tensions), and were 0.76 J/m² too high on average, most of all on nitrides, SiC and diamond, and their differences were worse than predicting none (1.04 against 0.54 J/m²). The dipole is unchecked. Where two metals' barriers were calculated to differ by 0.65 eV or more, the measured difference was typically a third of that, so a ranking of metals is the calculation's, and may not hold in real contacts. The 25 electron barriers that were calculated at 0.6 eV or less, with 1.5 eV or more for holes, were 0.5 eV too low on average. About a fifth of the library was added after this comparison: most of its magnets, ordered alloys and semimetals, every crystal of over 24 atoms, and those with Pr, Nd or a noble gas. Eleven electron barriers with those metals, seven of them Cr's, were then 0.77 eV off, or 0.43 without Cr on BN, which was 2.2 eV too low. Three more were stopped unfinished.", "properties": {"electron barrier": {"bar": "missed, with an error in a change of substrate of 0.63 eV, against a bar of 0.40 and 1.31 for predicting no change", "least_change_taken_as_resolved": "0.65 eV"}, "hole barrier": {"bar": "missed, with an error in a change of substrate of 0.80 eV, against a bar of 0.40 and 1.71 for predicting no change", "least_change_taken_as_resolved": "0.8 eV"}}, "failed": {"a barrier's change between two metals on one substrate": "an error of 0.44 eV, against a bar of 0.40 and 0.38 for predicting no change", "work of separation": "an error in a change of 1.04 J/m², against a bar of 0.45 and 0.54 for predicting no change"}}, "known_limit": "Against measurements of liquid metals on crystals with a gap, this method's works of separation did worse than predicting no change. They are those of ideal, clean faces, and can be many times the measured ones, above all on diamond, SiC and nitrides. Our DFT code often warns that a k-mesh, which is shifted off Γ, lacks the crystal's symmetry. For 107 bulk crystals with that warning, the HSE06 gaps were within 0.1 eV of VASP's. Its effect on the slabs is untested.", "warnings": ["Nothing tests how far the two crystals would react in time, or whether this interface could be grown. Other faces, endings or oxygen contents can give very different values."], "caution": "Some of these results are doubtful; see the notes after them.", "substrate": {"formula": "Ba3SiO5", "space_group": "I4/mcm", "lattice_lengths_A": [7.252, 7.252, 11.241], "face": "(001)", "cells_in_the_ending": 1, "outer_planes_before_relaxing": "Ba₂O, O₄ at 1.8 Å, Ba₂Si₂ at 2.8 Å (the cut goes through a plane of Ba₄O₂, and leaves it partly filled, with Ba₂O)", "on_the_relaxed_bare_face": "each element's outermost atom lies at a depth of 0.0 Å for O, 0.1 Å for Ba and 2.6 Å for Si", "hse06_gap_eV": 4.94, "r2scan_rvv10_gap_without_spin_orbit_coupling_eV": 3.93, "spin_orbit_coupling_included": true, "bare_ionisation_energy_eV": 2.91, "bare_electron_affinity_eV": -2.03}, "film": {"formula": "Ra", "space_group": "Im-3m", "lattice_lengths_A": [5.197, 5.197, 5.197], "face": "(100)", "cells_in_the_ending": 1, "outer_planes_before_relaxing": "Ra, Ra at 2.6 Å", "note": "The lattice lengths are the unstrained crystal's, and the bare levels the strained film's.", "bare_work_function_eV": 2.29}, "fit": "2 cells of Ra(100) on 1 of Ba₃SiO₅(001), with [011] along [100], in 52.6 Å² and 82 atoms; the film is strained by −1.3% and −1.3% in the plane and +3.0% along its normal", "values": {"electron_barrier_eV": 1.51, "hole_barrier_eV": 3.43, "work_of_separation_J_per_m2": 0.82, "shortest_distance_across_A": 2.66, "interface_dipole_eV": 2.8}, "standard_errors": {"electron_barrier_eV": 0.13, "hole_barrier_eV": 0.13, "interface_dipole_eV": 0.13}, "definitions": {"electron_barrier_eV": "The substrate's conduction edge less the Fermi level.", "hole_barrier_eV": "The Fermi level less the substrate's valence edge.", "work_of_separation_J_per_m2": "The energy to part the interface into two relaxed slabs, with the film still strained.", "shortest_distance_across_A": "The shortest distance between an atom of the substrate and one of the film.", "interface_dipole_eV": "How far joining raises the film's levels against the substrate's, from where a common vacuum level puts them.", "standard_errors": "Rough allowances for tied endings, a field in a slab, charge in r²SCAN's bands or a semimetal's gap on the k-mesh. They aren't statistical, and leave out the method's own error."}, "search": ["the learned potential PET-MAD, with D3's dispersion, relaxed 32 placings, and has a work of separation of 0.87 J/m² for this one", "Ba₃SiO₅ ends, before relaxing and in one cell of its face, in Ba₂O, O₄ at 1.8 Å, Ba₂Si₂ at 2.8 Å (the cut goes through a plane of Ba₄O₂, and leaves it partly filled, with Ba₂O)"], "other_endings": [], "bonding": "shortest distance across 2.66 Å (Ra–O, the film's atom first); contacts within 1.17 times their covalent radii and 0.7 Å of both atoms' shortest: Ra–O 3.8 per nm² at 2.66 Å", "structure": {"cell_A": [[7.252, 0.0, 0.0], [0.0, 7.252, 0.0], [0.0, 0.0, 48.0]], "symbols": "Ba Ba O O O O O Ba Ba Si Si O O O O Ba Ba Ba Ba O O O O O O Ba Ba Si Si O O O O Ba Ba Ba Ba O O O O O O Ba Ba Si Si O O O O Ba Ba Ba Ba O O O O O O Ba Ba Si Si O O O O Ba Ba O Ra Ra Ra Ra Ra Ra Ra Ra Ra Ra", "substrate_atoms": 72, "positions_from_the_learned_potential_A": [[6.09, 1.93, 6.75], [1.16, 5.32, 6.75], [7.24, 7.24, 6.69], [4.51, 1.06, 8.46], [6.27, 4.45, 8.35], [2.74, 6.19, 8.44], [0.99, 2.77, 8.37], [0.0, 0.0, 9.47], [3.63, 3.63, 9.42], [0.0, 3.62, 9.35], [3.63, 7.25, 9.33], [6.38, 2.66, 10.36], [4.6, 6.38, 10.36], [0.88, 4.6, 10.35], [2.65, 0.86, 10.36], [2.31, 5.93, 12.16], [4.94, 1.32, 12.16], [1.32, 2.31, 12.16], [5.93, 4.94, 12.16], [3.63, 3.63, 12.16], [0.0, 0.0, 12.16], [0.93, 4.55, 13.99], [2.7, 0.93, 13.99], [6.32, 2.7, 13.99], [4.55, 6.32, 13.99], [3.63, 3.63, 14.97], [0.0, 0.0, 14.97], [3.63, 0.0, 14.97], [0.0, 3.63, 14.97], [2.7, 6.32, 15.96], [0.93, 2.7, 15.96], [4.55, 0.93, 15.96], [6.32, 4.55, 15.96], [5.93, 2.31, 17.78], [1.32, 4.94, 17.78], [4.94, 5.93, 17.78], [2.31, 1.32, 17.78], [0.0, 0.0, 17.78], [3.63, 3.63, 17.78], [4.55, 0.93, 19.61], [6.32, 4.55, 19.61], [2.7, 6.32, 19.61], [0.93, 2.7, 19.61], [0.0, 0.0, 20.59], [3.63, 3.63, 20.59], [0.0, 3.63, 20.59], [3.63, 0.0, 20.59], [6.32, 2.7, 21.58], [4.55, 6.32, 21.58], [0.93, 4.55, 21.58], [2.7, 0.93, 21.58], [2.32, 5.93, 23.38], [4.93, 1.32, 23.38], [1.31, 2.33, 23.38], [5.94, 4.93, 23.39], [3.63, 3.62, 23.44], [7.24, 0.0, 23.55], [0.99, 4.5, 25.21], [2.74, 0.94, 25.24], [6.27, 2.78, 25.24], [4.5, 6.24, 25.33], [3.64, 3.6, 26.11], [0.01, 0.01, 26.09], [3.61, 7.25, 26.25], [0.02, 3.64, 26.23], [2.62, 6.43, 27.29], [0.92, 2.58, 27.1], [4.57, 0.87, 27.25], [6.44, 4.67, 27.18], [4.94, 5.78, 28.71], [2.31, 1.5, 28.76], [3.63, 3.65, 29.09], [1.78, 5.47, 41.31], [1.77, 1.85, 38.35], [1.77, 5.47, 35.64], [1.84, 1.64, 33.17], [1.66, 4.97, 30.33], [5.41, 1.85, 41.31], [5.4, 5.47, 38.35], [5.4, 1.84, 35.64], [5.33, 5.67, 33.18], [5.49, 2.35, 30.54]], "relaxed_positions_A": [[6.09, 1.93, 6.75], [1.16, 5.32, 6.75], [7.24, 7.24, 6.69], [4.51, 1.06, 8.46], [6.27, 4.45, 8.35], [2.74, 6.19, 8.44], [0.99, 2.77, 8.37], [0.0, 0.0, 9.47], [3.63, 3.63, 9.42], [0.0, 3.62, 9.35], [3.63, 7.25, 9.33], [6.38, 2.66, 10.36], [4.6, 6.38, 10.36], [0.88, 4.6, 10.35], [2.65, 0.86, 10.36], [2.31, 5.93, 12.16], [4.94, 1.32, 12.16], [1.32, 2.31, 12.16], [5.93, 4.94, 12.16], [3.63, 3.63, 12.16], [0.0, 0.0, 12.16], [0.93, 4.55, 13.99], [2.7, 0.93, 13.99], [6.32, 2.7, 13.99], [4.55, 6.32, 13.99], [3.63, 3.63, 14.97], [0.0, 0.0, 14.97], [3.63, 0.0, 14.97], [0.0, 3.63, 14.97], [2.7, 6.32, 15.96], [0.93, 2.7, 15.96], [4.55, 0.93, 15.96], [6.32, 4.55, 15.96], [5.93, 2.31, 17.78], [1.32, 4.94, 17.78], [4.94, 5.93, 17.78], [2.31, 1.32, 17.78], [0.0, 0.0, 17.78], [3.63, 3.63, 17.78], [4.55, 0.93, 19.61], [6.32, 4.55, 19.61], [2.7, 6.32, 19.61], [0.93, 2.7, 19.61], [0.0, 0.0, 20.59], [3.63, 3.63, 20.59], [0.0, 3.63, 20.59], [3.63, 0.0, 20.59], [6.32, 2.7, 21.58], [4.55, 6.32, 21.58], [0.93, 4.55, 21.58], [2.7, 0.93, 21.58], [2.33, 5.93, 23.4], [4.93, 1.32, 23.41], [1.32, 2.33, 23.41], [5.93, 4.93, 23.41], [3.63, 3.62, 23.4], [7.25, 0.0, 23.52], [0.98, 4.5, 25.18], [2.77, 0.96, 25.23], [6.26, 2.79, 25.2], [4.49, 6.24, 25.31], [3.64, 3.6, 26.17], [0.01, -0.0, 26.12], [3.61, 7.25, 26.26], [0.02, 3.63, 26.2], [2.6, 6.44, 27.28], [0.91, 2.57, 27.05], [4.59, 0.86, 27.26], [6.42, 4.66, 27.13], [4.97, 5.76, 28.74], [2.26, 1.51, 28.78], [3.62, 3.64, 29.08], [1.78, 5.46, 41.49], [1.77, 1.84, 38.53], [1.77, 5.46, 35.83], [1.78, 1.7, 33.28], [1.73, 5.06, 30.31], [5.41, 1.84, 41.49], [5.4, 5.46, 38.53], [5.4, 1.83, 35.83], [5.39, 5.59, 33.28], [5.47, 2.23, 30.36]], "largest_force_eV_per_A": 0.051}, "notes_on_the_results": {"warnings": ["The slab of Ba₃SiO₅ carries a field, by which its levels are put 0.89 eV lower at the interface than in its middle. The values are less sure for that.", "Alone, the slab of Ba₃SiO₅ has states deep in its gap, as a face that isn't fully reconstructed does. Its bare levels, the dipole and the work may therefore be far from a real surface's, and so may the line-up where the crystals hardly bond."]}, "run_times": ["structure search with the learned potential PET-MAD and D3 (82 atoms): 191 s on 16 vCPUs (AMD EPYC).", "r²SCAN+rVV10 potentials and edges of a bulk crystal in our DFT code (18 atoms): 9 s on 16 vCPUs (AMD EPYC).", "HSE06 band edges of a bulk crystal in our DFT code (18 atoms): 22 s on 16 vCPUs (Intel Xeon).", "r²SCAN+rVV10 relaxation of a slab in our DFT code, 2 runs (10 to 82 atoms): 22 to 1,401 s each on 16 vCPUs (Intel Xeon).", "r²SCAN+rVV10 single point of a slab in our DFT code, 2 runs (10 to 82 atoms): 60 to 2,557 s each on 16 vCPUs (Intel Xeon).", "r²SCAN+rVV10 relaxation of a slab in our DFT code (72 atoms): 100 s on 16 vCPUs (Intel Xeon).", "r²SCAN+rVV10 single point of a slab in our DFT code (72 atoms): 115 s on 16 vCPUs (Intel Xeon)."]}